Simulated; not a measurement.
{"material": "P2₁/m MoTe₂(001) on I4/mmm Rb₂HgO₂(001)", "family": "metals on semiconductors and insulators", "design": {"substrate": "Rb2HgO2", "film": "MoTe2 P2_1/m", "fit": 1}, "method": "One abrupt interface between two stoichiometric slabs in vacuum, at 0 K, with the film strained to the substrate. Indices are on the axes of each space group's standard setting. Each crystal was relaxed beforehand in r²SCAN+rVV10 in VASP. The learned potential PET-MAD ranked its faces and endings, and with D3 chose the arrangement, and but for magnetic metals and some other magnets set the film's thinning and inner displacements and each slab's far face, which DFT holds as they are. r²SCAN+rVV10 in our DFT code (PAW, 480 eV, dipole correction) relaxed up to 6 Å on each side of the interface, and the same atoms of each slab alone, for up to three pairs of endings. The values are those of the pair with the highest work of separation less the cost of its two cuts, which is the potential's less what the bare slabs gain in DFT. Band edges are those of the unstrained bulk crystals in HSE06, plus any spin–orbit shift from r²SCAN in VASP, lined up by the atoms' potentials in each slab's middle, and followed to the interface along any field there.", "check_against_measurements": {"summary": "The barriers were compared with published measurements on 249 pairs, whatever face was measured and with a pair's two barriers related by its measured gap, and were 0.45 eV off for electrons and 0.53 for holes (root mean square), with the largest misses on wide gaps. Their differences between two substrates under one metal beat predicting none, though for electrons only narrowly without the gaps of over 5 eV, but those between two metals on one substrate didn't: they were 0.44 eV off against 0.38, though 70% of those measured at 0.2 eV or more had the right sign. The works were compared with those of 62 pairs, mostly from liquid drops on ceramics or glass and then raised by 28% (the median by which the solid metals' calculated surface energies exceed their liquids' measured surface tensions), and were 0.76 J/m² too high on average, most of all on nitrides, SiC and diamond, and their differences were worse than predicting none (1.04 against 0.54 J/m²). The dipole is unchecked. Where two metals' barriers were calculated to differ by 0.65 eV or more, the measured difference was typically a third of that, so a ranking of metals is the calculation's, and may not hold in real contacts. The 25 electron barriers that were calculated at 0.6 eV or less, with 1.5 eV or more for holes, were 0.5 eV too low on average. About a fifth of the library was added after this comparison: most of its magnets, ordered alloys and semimetals, every crystal of over 24 atoms, and those with Pr, Nd or a noble gas. Eleven electron barriers with those metals, seven of them Cr's, were then 0.77 eV off, or 0.43 without Cr on BN, which was 2.2 eV too low. Three more were stopped unfinished.", "properties": {"electron barrier": {"bar": "missed, with an error in a change of substrate of 0.63 eV, against a bar of 0.40 and 1.31 for predicting no change", "least_change_taken_as_resolved": "0.65 eV"}, "hole barrier": {"bar": "missed, with an error in a change of substrate of 0.80 eV, against a bar of 0.40 and 1.71 for predicting no change", "least_change_taken_as_resolved": "0.8 eV"}}, "failed": {"a barrier's change between two metals on one substrate": "an error of 0.44 eV, against a bar of 0.40 and 0.38 for predicting no change", "work of separation": "an error in a change of 1.04 J/m², against a bar of 0.45 and 0.54 for predicting no change"}}, "known_limit": "Against measurements of liquid metals on crystals with a gap, this method's works of separation did worse than predicting no change. They are those of ideal, clean faces, and can be many times the measured ones, above all on diamond, SiC and nitrides. Our DFT code often warns that a k-mesh, which is shifted off Γ, lacks the crystal's symmetry. For 107 bulk crystals with that warning, the HSE06 gaps were within 0.1 eV of VASP's. Its effect on the slabs is untested.", "warnings": ["Nothing tests how far the two crystals would react in time, or whether this interface could be grown. Other faces, endings or oxygen contents can give very different values."], "caution": "Some of these results are doubtful; see the notes after them.", "substrate": {"formula": "Rb2HgO2", "space_group": "I4/mmm", "lattice_lengths_A": [4.087, 4.087, 14.263], "face": "(001)", "cells_in_the_ending": 1, "outer_planes_before_relaxing": "Rb, O at 0.4 Å, Hg at 2.4 Å", "on_the_relaxed_bare_face": "each element's outermost atom lies at a depth of 0.0 Å for Rb, 0.4 Å for O and 2.4 Å for Hg", "hse06_gap_eV": 3.39, "r2scan_rvv10_gap_without_spin_orbit_coupling_eV": 2.46, "spin_orbit_coupling_included": true, "bare_ionisation_energy_eV": 3.67, "bare_electron_affinity_eV": 0.28}, "film": {"formula": "MoTe2", "space_group": "P2_1/m", "lattice_lengths_A": [6.331, 3.497, 14.167], "face": "(001)", "cells_in_the_ending": 1, "outer_planes_before_relaxing": "Te, Te at 0.6 Å, Mo₂ at 2.1 Å", "on_the_relaxed_bare_face": "each element's outermost atom lies at a depth of 0.0 Å for Te and 2.0 Å for Mo", "note": "The lattice lengths are the unstrained crystal's, and the bare levels the strained film's.", "bare_work_function_eV": 4.59}, "fit": "7 cells of MoTe₂(001) on 9 of Rb₂HgO₂(001), with [130] along [010], in 150.3 Å² and 219 atoms; the film is strained by +1.2% and −4.1% in the plane and +2.5% along its normal", "values": {"electron_barrier_eV": 2.65, "hole_barrier_eV": 0.75, "work_of_separation_J_per_m2": 0.26, "shortest_distance_across_A": 3.6, "interface_dipole_eV": 1.67}, "standard_errors": {}, "definitions": {"electron_barrier_eV": "The substrate's conduction edge less the Fermi level.", "hole_barrier_eV": "The Fermi level less the substrate's valence edge.", "work_of_separation_J_per_m2": "The energy to part the interface into two relaxed slabs, with the film still strained.", "shortest_distance_across_A": "The shortest distance between an atom of the substrate and one of the film.", "interface_dipole_eV": "How far joining raises the film's levels against the substrate's, from where a common vacuum level puts them."}, "search": ["the learned potential PET-MAD, with D3's dispersion, relaxed 32 placings of 2 pairs of endings, and has a work of separation of 0.37 J/m² for this one", "Rb₂HgO₂ ends, before relaxing and in one cell of its face, in Rb, O at 0.4 Å, Hg at 2.4 Å", "MoTe₂ ends, before relaxing and in one cell of its face, in Te, Te at 0.6 Å, Mo₂ at 2.1 Å"], "other_endings": ["in the same DFT with MoTe₂ ending in another arrangement of the same planes, which ranks 0.00 J/m² behind: electron barrier 2.65 eV, hole barrier 0.75 eV, dipole +1.68 eV and work of separation 0.26 J/m², with a bare work function of 4.60 eV for MoTe₂ and Te–Rb nearest across (its joined cell's furthest atom, of Te, moved 0.46 Å)", "another pair of endings ties with the first, in this ranking or in the potential's alone, so its values could have come first"], "bonding": "shortest distance across 3.60 Å (Te–Rb, the film's atom first); contacts within 1.17 times their covalent radii and 0.7 Å of both atoms' shortest: Te–Rb 8.6 per nm² at 3.60–4.14 Å", "structure": {"cell_A": [[-12.262, 0.0, 0.0], [-4.087, -12.262, 0.0], [0.0, 0.0, 48.0]], "symbols": "Rb O Hg O Rb Rb O Hg O Rb Rb O Hg O Rb Rb O Hg O Rb Rb O Hg O Rb Rb O Hg O Rb Rb O Hg O Rb Rb O Hg O Rb Rb O Hg O Rb Rb O Hg O Rb Rb O Hg O Rb Rb O Hg O Rb Rb O Hg O Rb Rb O Hg O Rb Rb O Hg O Rb Rb O Hg O Rb Rb O Hg O Rb Rb O Hg O Rb Rb O Hg O Rb Rb O Hg O Rb Rb O Hg O Rb Rb O Hg O Rb Rb O Hg O Rb Rb O Hg O Rb Rb O Hg O Rb Rb O Hg O Rb Rb O Hg O Rb Te Te Mo Mo Te Te Te Te Mo Mo Te Te Te Te Mo Mo Te Te Te Te Mo Mo Te Te Te Te Mo Mo Te Te Te Te Mo Mo Te Te Te Te Mo Mo Te Te Te Te Mo Mo Te Te Te Te Mo Mo Te Te Te Te Mo Mo Te Te Te Te Mo Mo Te Te Te Te Mo Mo Te Te Te Te Mo Mo Te Te Te Te Mo Mo Te Te", "substrate_atoms": 135, "positions_from_the_learned_potential_A": [[-10.21, -6.12, 7.14], [-12.25, -8.16, 7.64], [-12.26, -8.17, 9.61], [-8.17, -4.09, 11.58], [-10.22, -6.13, 11.98], [-12.26, -8.17, 14.34], [-10.22, -6.13, 14.74], [-10.22, -6.13, 16.72], [-10.22, -6.13, 18.71], [-12.26, -8.17, 19.11], [-10.22, -6.13, 21.47], [-12.26, -8.17, 21.87], [-12.25, -8.19, 23.84], [-8.18, -4.09, 25.77], [-10.23, -6.12, 26.45], [-10.21, -2.04, 7.14], [-12.25, -4.08, 7.64], [-12.26, -4.08, 9.61], [-8.17, -0.0, 11.58], [-10.22, -2.04, 11.98], [-12.26, -4.09, 14.34], [-10.22, -2.04, 14.74], [-10.22, -2.04, 16.72], [-10.22, -2.04, 18.71], [-12.26, -4.09, 19.11], [-10.22, -2.04, 21.47], [-12.26, -4.08, 21.84], [-12.28, -4.1, 23.81], [-12.31, -12.25, 25.76], [-10.28, -2.07, 26.27], [-6.12, -6.12, 7.14], [-8.17, -8.16, 7.64], [-8.17, -8.17, 9.61], [-4.09, -4.09, 11.58], [-6.13, -6.13, 11.98], [-8.17, -8.17, 14.34], [-6.13, -6.13, 14.74], [-6.13, -6.13, 16.72], [-6.13, -6.13, 18.71], [-8.17, -8.17, 19.11], [-6.13, -6.13, 21.47], [-8.18, -8.17, 21.85], [-8.19, -8.16, 23.83], [-4.11, -4.07, 25.79], [-6.14, -6.12, 26.44], [-6.12, -2.04, 7.14], [-8.17, -4.08, 7.64], [-8.17, -4.08, 9.61], [-4.09, -0.0, 11.58], [-6.13, -2.04, 11.98], [-8.17, -4.09, 14.34], [-6.13, -2.04, 14.74], [-6.13, -2.04, 16.72], [-6.13, -2.04, 18.71], [-8.17, -4.09, 19.11], [-6.13, -2.04, 21.47], [-8.17, -4.09, 21.85], [-8.17, -4.1, 23.83], [-4.08, -0.01, 25.75], [-6.15, -1.98, 26.3], [-10.21, -10.21, 7.14], [-12.25, -12.25, 7.64], [-12.26, -12.26, 9.61], [-8.17, -8.17, 11.58], [-10.22, -10.22, 11.98], [-8.17, 0.0, 14.34], [-10.22, -10.22, 14.74], [-10.22, -10.22, 16.72], [-10.22, -10.22, 18.71], [-8.17, 0.0, 19.11], [-10.22, -10.22, 21.47], [-12.26, -12.26, 21.83], [-12.29, -12.25, 23.81], [-8.19, -8.17, 25.78], [-10.23, -10.27, 26.38], [-14.3, -6.12, 7.14], [-4.08, -8.16, 7.64], [-4.08, -8.17, 9.61], [-12.26, -4.09, 11.58], [-2.04, -6.13, 11.98], [-4.09, -8.17, 14.34], [-14.31, -6.13, 14.74], [-2.04, -6.13, 16.72], [-2.04, -6.13, 18.71], [-4.09, -8.17, 19.11], [-2.04, -6.13, 21.47], [-4.09, -8.17, 21.83], [-4.08, -8.16, 23.8], [-12.29, -4.12, 25.76], [-14.3, -6.16, 26.29], [-2.04, -2.04, 7.14], [-4.08, -4.08, 7.64], [-4.08, -4.08, 9.61], [-0.0, -0.0, 11.58], [-2.04, -2.04, 11.98], [-4.09, -4.09, 14.34], [-2.04, -2.04, 14.74], [-2.04, -2.04, 16.72], [-2.04, -2.04, 18.71], [-4.09, -4.09, 19.11], [-2.04, -2.04, 21.47], [-4.08, -4.09, 21.86], [-4.1, -4.08, 23.84], [-0.01, -0.01, 25.77], [-2.07, -2.07, 26.49], [-6.12, -10.21, 7.14], [-8.17, -12.25, 7.64], [-8.17, -12.26, 9.61], [-4.09, -8.17, 11.58], [-6.13, -10.22, 11.98], [-4.09, 0.0, 14.34], [-6.13, -10.22, 14.74], [-6.13, -10.22, 16.72], [-6.13, -10.22, 18.71], [-4.09, 0.0, 19.11], [-6.13, -10.22, 21.47], [-8.17, -12.26, 21.83], [-4.08, -0.01, 23.8], [-4.08, -8.16, 25.75], [-6.1, -10.2, 26.19], [-14.3, -10.21, 7.14], [-16.34, -12.25, 7.64], [-16.34, -12.26, 9.61], [-12.26, -8.17, 11.58], [-14.31, -10.22, 11.98], [0.0, 0.0, 14.34], [-14.31, -10.22, 14.74], [-14.31, -10.22, 16.72], [-14.31, -10.22, 18.71], [0.0, 0.0, 19.11], [-14.31, -10.22, 21.47], [-16.34, -12.26, 21.85], [-12.26, -0.01, 23.82], [-12.25, -8.2, 25.79], [-14.32, -10.21, 26.49], [-4.18, -0.15, 40.86], [-7.97, -8.9, 40.3], [-10.08, -12.12, 38.9], [-7.34, -11.1, 38.7], [-5.35, -2.07, 37.32], [-9.14, -10.82, 36.73], [-7.12, -1.71, 33.76], [-8.01, -12.24, 33.18], [-5.32, -1.99, 31.79], [-8.66, -10.02, 31.61], [-10.03, -12.06, 30.21], [-6.85, -10.33, 29.66], [-7.69, -5.4, 40.86], [-7.39, -1.89, 40.3], [-9.49, -5.11, 38.9], [-6.75, -4.1, 38.7], [-8.86, -7.32, 37.32], [-8.56, -3.81, 36.73], [-10.63, -6.96, 33.76], [-7.42, -5.23, 33.2], [-8.81, -7.25, 31.79], [-8.06, -3.03, 31.62], [-9.45, -5.04, 30.21], [-6.25, -3.33, 29.66], [-1.26, -1.9, 40.86], [-5.05, -10.65, 40.3], [-3.07, -1.61, 38.9], [-0.33, -0.59, 38.7], [-2.44, -3.82, 37.32], [-2.14, -0.31, 36.73], [-4.19, -3.45, 33.75], [-1.0, -1.73, 33.18], [-2.38, -3.75, 31.78], [-5.71, -11.79, 31.6], [-3.03, -1.55, 30.21], [-16.17, -12.07, 29.62], [-4.77, -7.16, 40.86], [-4.47, -3.64, 40.3], [-6.57, -6.87, 38.9], [-3.83, -5.85, 38.7], [-5.94, -9.07, 37.32], [-5.64, -5.56, 36.73], [-7.7, -8.71, 33.76], [-4.5, -6.99, 33.19], [-5.89, -9.01, 31.79], [-5.13, -4.78, 31.61], [-6.52, -6.81, 30.22], [-3.33, -5.06, 29.63], [-11.19, -10.66, 40.86], [-10.89, -7.15, 40.3], [-13.0, -10.37, 38.9], [-10.25, -9.35, 38.7], [-8.27, -0.31, 37.32], [-12.06, -9.06, 36.73], [-14.13, -12.22, 33.75], [-10.94, -10.48, 33.2], [-8.22, -0.24, 31.79], [-11.56, -8.28, 31.6], [-12.94, -10.31, 30.21], [-9.74, -8.55, 29.64], [-10.61, -3.65, 40.86], [-10.31, -0.14, 40.3], [-12.41, -3.36, 38.9], [-9.67, -2.35, 38.7], [-11.78, -5.57, 37.32], [-11.48, -2.06, 36.73], [-13.55, -5.22, 33.75], [-10.35, -3.47, 33.19], [-11.74, -5.49, 31.78], [-10.98, -1.27, 31.59], [-12.36, -3.3, 30.19], [-9.14, -1.55, 29.65], [-14.11, -8.91, 40.86], [-13.81, -5.39, 40.3], [-3.65, -8.62, 38.9], [-13.17, -7.6, 38.7], [-15.28, -10.82, 37.32], [-2.72, -7.31, 36.73], [-4.78, -10.47, 33.76], [-13.85, -8.73, 33.18], [-15.24, -10.75, 31.77], [-2.22, -6.53, 31.59], [-3.61, -8.56, 30.2], [-12.66, -6.82, 29.63]], "relaxed_positions_A": [[-10.21, -6.12, 7.14], [-12.25, -8.16, 7.64], [-12.26, -8.17, 9.61], [-8.17, -4.09, 11.58], [-10.22, -6.13, 11.98], [-12.26, -8.17, 14.34], [-10.22, -6.13, 14.74], [-10.22, -6.13, 16.72], [-10.22, -6.13, 18.71], [-12.26, -8.17, 19.11], [-10.22, -6.13, 21.47], [-12.26, -8.18, 21.89], [-12.25, -8.19, 23.86], [-8.17, -4.09, 25.79], [-10.22, -6.12, 26.4], [-10.21, -2.04, 7.14], [-12.25, -4.08, 7.64], [-12.26, -4.08, 9.61], [-8.17, 0.0, 11.58], [-10.22, -2.04, 11.98], [-12.26, -4.09, 14.34], [-10.22, -2.04, 14.74], [-10.22, -2.04, 16.72], [-10.22, -2.04, 18.71], [-12.26, -4.09, 19.11], [-10.22, -2.04, 21.47], [-12.26, -4.09, 21.85], [-12.28, -4.1, 23.82], [-12.31, -12.25, 25.78], [-10.27, -2.08, 26.22], [-6.12, -6.12, 7.14], [-8.17, -8.16, 7.64], [-8.17, -8.17, 9.61], [-4.09, -4.09, 11.58], [-6.13, -6.13, 11.98], [-8.17, -8.17, 14.34], [-6.13, -6.13, 14.74], [-6.13, -6.13, 16.72], [-6.13, -6.13, 18.71], [-8.17, -8.17, 19.11], [-6.13, -6.13, 21.47], [-8.18, -8.17, 21.87], [-8.19, -8.16, 23.84], [-4.11, -4.08, 25.81], [-6.14, -6.13, 26.4], [-6.12, -2.04, 7.14], [-8.17, -4.08, 7.64], [-8.17, -4.08, 9.61], [-4.09, 0.0, 11.58], [-6.13, -2.04, 11.98], [-8.17, -4.09, 14.34], [-6.13, -2.04, 14.74], [-6.13, -2.04, 16.72], [-6.13, -2.04, 18.71], [-8.17, -4.09, 19.11], [-6.13, -2.04, 21.47], [-8.17, -4.09, 21.87], [-8.17, -4.1, 23.84], [-4.07, -0.0, 25.77], [-6.14, -1.99, 26.26], [-10.21, -10.21, 7.14], [-12.25, -12.25, 7.64], [-12.26, -12.26, 9.61], [-8.17, -8.17, 11.58], [-10.22, -10.22, 11.98], [-8.17, 0.0, 14.34], [-10.22, -10.22, 14.74], [-10.22, -10.22, 16.72], [-10.22, -10.22, 18.71], [-8.17, 0.0, 19.11], [-10.22, -10.22, 21.47], [-12.26, -12.26, 21.86], [-12.29, -12.25, 23.83], [-8.2, -8.17, 25.8], [-10.23, -10.27, 26.33], [-14.3, -6.12, 7.14], [-4.08, -8.16, 7.64], [-4.08, -8.17, 9.61], [-12.26, -4.09, 11.58], [-2.04, -6.13, 11.98], [-4.09, -8.17, 14.34], [-14.31, -6.13, 14.74], [-2.04, -6.13, 16.72], [-2.04, -6.13, 18.71], [-4.09, -8.17, 19.11], [-2.04, -6.13, 21.47], [-4.09, -8.17, 21.84], [-4.08, -8.16, 23.81], [-12.29, -4.11, 25.77], [-14.31, -6.15, 26.24], [-2.04, -2.04, 7.14], [-4.08, -4.08, 7.64], [-4.08, -4.08, 9.61], [0.0, 0.0, 11.58], [-2.04, -2.04, 11.98], [-4.09, -4.09, 14.34], [-2.04, -2.04, 14.74], [-2.04, -2.04, 16.72], [-2.04, -2.04, 18.71], [-4.09, -4.09, 19.11], [-2.04, -2.04, 21.47], [-4.09, -4.09, 21.88], [-4.1, -4.08, 23.85], [-0.0, -0.01, 25.79], [-2.05, -2.06, 26.43], [-6.12, -10.21, 7.14], [-8.17, -12.25, 7.64], [-8.17, -12.26, 9.61], [-4.09, -8.17, 11.58], [-6.13, -10.22, 11.98], [-4.09, 0.0, 14.34], [-6.13, -10.22, 14.74], [-6.13, -10.22, 16.72], [-6.13, -10.22, 18.71], [-4.09, 0.0, 19.11], [-6.13, -10.22, 21.47], [-8.17, -12.26, 21.85], [-4.08, -0.01, 23.81], [-4.08, -8.16, 25.76], [-6.1, -10.2, 26.15], [-14.3, -10.21, 7.14], [-16.34, -12.25, 7.64], [-16.34, -12.26, 9.61], [-12.26, -8.17, 11.58], [-14.31, -10.22, 11.98], [0.0, 0.0, 14.34], [-14.31, -10.22, 14.74], [-14.31, -10.22, 16.72], [-14.31, -10.22, 18.71], [0.0, 0.0, 19.11], [-14.31, -10.22, 21.47], [-16.35, -12.26, 21.87], [-12.26, -0.01, 23.84], [-12.25, -8.19, 25.81], [-14.31, -10.21, 26.44], [-4.4, -0.55, 40.98], [-8.19, -9.29, 40.42], [-10.3, -12.52, 39.02], [-7.56, -11.5, 38.82], [-5.58, -2.46, 37.44], [-9.36, -11.21, 36.85], [-7.09, -1.68, 33.77], [-8.02, -12.22, 33.18], [-5.3, -1.99, 31.79], [-8.66, -10.0, 31.62], [-10.01, -12.04, 30.2], [-6.86, -10.34, 29.67], [-7.91, -5.8, 40.98], [-7.61, -2.29, 40.42], [-9.71, -5.51, 39.02], [-6.97, -4.49, 38.82], [-9.08, -7.72, 37.44], [-8.78, -4.2, 36.85], [-10.6, -6.93, 33.76], [-7.43, -5.21, 33.19], [-8.8, -7.24, 31.79], [-8.06, -3.0, 31.62], [-9.42, -5.03, 30.21], [-6.27, -3.34, 29.66], [-1.49, -2.3, 40.98], [-5.27, -11.04, 40.42], [-3.29, -2.01, 39.02], [-0.55, -0.99, 38.82], [-2.66, -4.21, 37.44], [-2.36, -0.7, 36.85], [-4.17, -3.43, 33.76], [-1.01, -1.72, 33.18], [-2.37, -3.75, 31.78], [-5.7, -11.78, 31.61], [-3.0, -1.54, 30.21], [-16.19, -12.08, 29.61], [-4.99, -7.55, 40.98], [-4.69, -4.04, 40.42], [-6.79, -7.26, 39.02], [-4.05, -6.24, 38.82], [-6.16, -9.47, 37.44], [-5.86, -5.96, 36.85], [-7.68, -8.69, 33.77], [-4.51, -6.98, 33.19], [-5.87, -9.01, 31.79], [-5.13, -4.77, 31.62], [-6.5, -6.8, 30.22], [-3.35, -5.07, 29.63], [-11.41, -11.06, 40.98], [-11.11, -7.54, 40.42], [-13.22, -10.76, 39.02], [-10.48, -9.75, 38.82], [-8.5, -0.71, 37.44], [-12.28, -9.46, 36.85], [-14.11, -12.19, 33.76], [-10.94, -10.46, 33.19], [-8.21, -0.24, 31.79], [-11.56, -8.26, 31.61], [-12.92, -10.29, 30.2], [-9.76, -8.56, 29.64], [-10.83, -4.05, 40.98], [-10.53, -0.54, 40.42], [-12.63, -3.76, 39.02], [-9.89, -2.74, 38.82], [-12.0, -5.96, 37.44], [-11.7, -2.45, 36.85], [-13.52, -5.19, 33.76], [-10.36, -3.46, 33.18], [-11.73, -5.49, 31.78], [-10.98, -1.25, 31.6], [-12.34, -3.29, 30.18], [-9.16, -1.56, 29.65], [-14.33, -9.3, 40.98], [-14.03, -5.79, 40.42], [-3.87, -9.01, 39.02], [-13.4, -8.0, 38.82], [-15.5, -11.22, 37.44], [-2.94, -7.71, 36.85], [-4.76, -10.45, 33.77], [-13.86, -8.72, 33.17], [-15.23, -10.75, 31.77], [-2.22, -6.51, 31.6], [-3.58, -8.55, 30.19], [-12.68, -6.83, 29.63]], "largest_force_eV_per_A": 0.072}, "notes_on_the_results": {"warnings": ["MoTe₂ has few states at its Fermi level, which its faces, strain or doping can therefore move, and it's calculated without spin–orbit coupling."]}, "run_times": ["structure search with the learned potential PET-MAD and D3 (219 atoms): 277 s on 16 vCPUs (Intel Xeon).", "r²SCAN+rVV10 potentials and edges of a bulk crystal in our DFT code (5 atoms): 5 s on 16 vCPUs (AMD EPYC).", "HSE06 band edges of a bulk crystal in our DFT code (5 atoms): 8 s on 16 vCPUs (AMD EPYC).", "r²SCAN+rVV10 relaxation of a slab in our DFT code, 5 runs (84 to 219 atoms): 53 to 2,596 s each on 16 vCPUs (AMD EPYC, Intel Xeon).", "r²SCAN+rVV10 single point of a slab in our DFT code, 3 runs (135 to 219 atoms): 162 to 941 s each on 60 vCPUs (Intel Xeon).", "r²SCAN+rVV10 single point of a slab in our DFT code, 2 runs (84 atoms): 65 to 146 s each on 16 vCPUs (AMD EPYC)."]}